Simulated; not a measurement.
{"material": "Fd-3m ZnRh₂O₄(110) on Pnma LaInO₃(001)", "family": "junctions of semiconductors and insulators", "design": {"substrate": "LaInO3", "film": "ZnRh2O4", "fit": 1}, "method": "One abrupt interface between two stoichiometric slabs in vacuum, at 0 K, with the film strained to the substrate. Indices are on the axes of each space group's standard setting. Each crystal was relaxed beforehand in r²SCAN+rVV10 in VASP. The learned potential PET-MAD ranked its faces and endings, and with D3 chose the arrangement, and but for magnetic metals and some other magnets set the film's thinning and inner displacements and each slab's far face, which DFT holds as they are. r²SCAN+rVV10 in our DFT code (PAW, 480 eV, dipole correction) relaxed up to 6 Å on each side of the interface, and the same atoms of each slab alone, for up to three pairs of endings. The values are those of the pair with the highest work of separation less the cost of its two cuts, which is the potential's less what the bare slabs gain in DFT. Band edges are those of the unstrained bulk crystals in HSE06, plus any spin–orbit shift from r²SCAN in VASP, lined up by the atoms' potentials in each slab's middle, and followed to the interface along any field there.", "check_against_measurements": {"summary": "The valence offsets were compared with published measurements on 103 pairs, whatever face was measured, and the conduction offsets on 40, many of them derived from measured gaps. They were 0.91 and 0.93 eV off (root mean square). Half of the valence offsets were within 0.38 eV, but 19 missed by over 1 eV, and the worst by 3.9 eV. Sorted afterwards, those with a face that is said to be made neutral by a partly filled plane, or with a warning of a field, did no better than predicting no change, and those with a gap of over 6 eV were about 1.2 eV off. The work and the dipole are unchecked. About a fifth of the library was added after this comparison: most of its magnets, ordered alloys and semimetals, every crystal of over 24 atoms, and those with Pr, Nd or a noble gas.", "properties": {"valence offset": {"bar": "missed, with a mean error in a change of 0.92 eV, against a bar of 0.35 and 1.76 for predicting no change", "least_change_taken_as_resolved": "0.95 eV"}, "conduction offset": {"bar": "missed, with a mean error in a change of 0.70 eV, against a bar of 0.35 and 1.42 for predicting no change", "least_change_taken_as_resolved": "0.95 eV"}}}, "known_limit": "Our DFT code often warns that a k-mesh, which is shifted off Γ, lacks the crystal's symmetry. For 107 bulk crystals with that warning, the HSE06 gaps were within 0.1 eV of VASP's. Its effect on the slabs is untested.", "warnings": ["Nothing tests how far the two crystals would react in time, or whether this interface could be grown. Other faces, endings or oxygen contents can give very different values."], "caution": "Some of these results are doubtful; see the notes after them.", "substrate": {"formula": "LaInO3", "space_group": "Pnma", "lattice_lengths_A": [5.941, 8.227, 5.723], "face": "(001)", "cells_in_the_ending": 1, "outer_planes_before_relaxing": "O₂, O at 0.5 Å, La₂In₂ at 1.1 Å, O at 1.8 Å", "on_the_relaxed_bare_face": "each element's outermost atom lies at a depth of 0.0 Å for O, 0.8 Å for La and 0.9 Å for In", "hse06_gap_eV": 4.35, "r2scan_rvv10_gap_without_spin_orbit_coupling_eV": 3.51, "spin_orbit_coupling_included": true, "bare_ionisation_energy_eV": 6.54, "bare_electron_affinity_eV": 2.19}, "film": {"formula": "ZnRh2O4", "space_group": "Fd-3m", "lattice_lengths_A": [8.506, 8.506, 8.506], "face": "(110)", "cells_in_the_ending": 1, "outer_planes_before_relaxing": "RhO₂, Zn₂Rh₂O₄ at 1.6 Å (the cut goes through a plane of Rh₂O₄, and leaves it partly filled, with RhO₂)", "on_the_relaxed_bare_face": "each element's outermost atom lies at a depth of 0.0 Å for O, 0.2 Å for Rh and 1.6 Å for Zn", "note": "The lattice lengths are the unstrained crystal's, and the bare levels the strained film's.", "hse06_gap_eV": 2.93, "r2scan_rvv10_gap_without_spin_orbit_coupling_eV": 1.38, "spin_orbit_coupling_included": true, "bare_ionisation_energy_eV": 6.93, "bare_electron_affinity_eV": 3.99}, "fit": "1 cell of ZnRh₂O₄(110) on 1 of LaInO₃(001), with [1-10] along [100], in 48.9 Å² and 182 atoms; the film is strained by −1.2% and −3.3% in the plane and +2.4% along its normal", "values": {"valence_offset_eV": 1.1, "conduction_offset_eV": -0.31, "work_of_separation_J_per_m2": 2.77, "shortest_distance_across_A": 1.94, "interface_dipole_eV": 1.49, "alignment": "straddling (type I), with the lower conduction edge in ZnRh₂O₄ and the higher valence edge in ZnRh₂O₄"}, "standard_errors": {}, "definitions": {"valence_offset_eV": "The film's valence edge less the substrate's.", "conduction_offset_eV": "The film's conduction edge less the substrate's.", "work_of_separation_J_per_m2": "The energy to part the interface into two relaxed slabs, with the film still strained.", "shortest_distance_across_A": "The shortest distance between an atom of the substrate and one of the film.", "interface_dipole_eV": "How far joining raises the film's levels against the substrate's, from where a common vacuum level puts them."}, "search": ["the learned potential PET-MAD, with D3's dispersion, relaxed 32 placings of 3 pairs of endings, and has a work of separation of 2.77 J/m² for this one", "LaInO₃ ends, before relaxing and in one cell of its face, in O₂, O at 0.5 Å, La₂In₂ at 1.1 Å, O at 1.8 Å", "ZnRh₂O₄ ends, before relaxing and in one cell of its face, in RhO₂, Zn₂Rh₂O₄ at 1.6 Å (the cut goes through a plane of Rh₂O₄, and leaves it partly filled, with RhO₂)"], "other_endings": ["in the same DFT with ZnRh₂O₄ ending in ZnRhO₂, Rh₂O₄ at 1.5 Å (the cut goes through a plane of Zn₂Rh₂O₄, and leaves it partly filled, with ZnRhO₂), which ranks 0.32 J/m² behind: valence offset +1.21 eV, conduction offset −0.20 eV, dipole +1.08 eV and work of separation 2.48 J/m², with a bare ionisation energy of 6.41 eV for ZnRh₂O₄ and Zn–O nearest across (its joined cell's furthest atom, of La, moved 1.13 Å; less sure, for a field in a slab and states deep in a bare slab's gap)", "in the same DFT with ZnRh₂O₄ ending in RhO₂, Zn₂Rh₂O₄ at 1.5 Å, Rh₂O₄ at 3.0 Å (the cut goes through a plane of Rh₂O₄, and leaves it partly filled, with RhO₂), which ranks 0.76 J/m² behind: valence offset +1.13 eV, conduction offset −0.29 eV, dipole +0.77 eV and work of separation 1.99 J/m², with a bare ionisation energy of 6.17 eV for ZnRh₂O₄ and Rh–O nearest across (its joined cell's furthest atom, of La, moved 0.91 Å; less sure, for next to no gap in the joined cell, states deep in a bare slab's gap and the start of a reaction or of mixing)"], "bonding": "shortest distance across 1.94 Å (Zn–O, the film's atom first); contacts within 1.17 times their covalent radii and 0.7 Å of both atoms' shortest: Zn–O 2.0 per nm² at 1.94 Å, Rh–O 6.1 per nm² at 1.99–2.16 Å, O–In 4.1 per nm² at 2.11–2.12 Å, O–La 4.1 per nm² at 2.51–2.54 Å", "structure": {"cell_A": [[5.941, 0.0, 0.0], [0.0, 8.227, 0.0], [0.0, 0.0, 57.6]], "symbols": "O O O La In In La O O O O O O La In In La O O O O O O La In In La O O O O O O La In In La O O O O O O La In In La O O O O O O La In In La O O O O O O La In In La O O O O Rh O Zn Zn Rh Rh O O O O O O Rh Rh O O Zn Zn Rh Rh O O O O O O Rh Rh O O Zn Zn Rh Rh O O O O O O Rh Rh O O Zn Zn Rh Rh O O O O O O Rh Rh O O Zn Zn Rh Rh O O O O O O Rh Rh O O Zn Zn Rh Rh O O O O O O Rh Rh O O Zn Zn Rh Rh O O O O O O Rh Rh O O Zn Zn Rh Rh O O O O O Rh O", "substrate_atoms": 70, "positions_from_the_learned_potential_A": [[2.0, 3.94, 6.7], [2.0, 0.19, 6.71], [0.22, 6.17, 7.16], [3.08, 2.07, 7.48], [0.11, 8.22, 7.61], [0.11, 4.13, 7.61], [2.64, 6.18, 7.46], [5.57, 2.06, 7.88], [4.17, 4.57, 8.62], [4.18, 7.76, 8.63], [1.1, 4.47, 9.47], [1.11, 7.86, 9.46], [2.68, 2.06, 9.75], [5.61, 6.17, 10.28], [2.99, 8.22, 10.4], [2.99, 4.12, 10.4], [0.33, 2.06, 10.52], [3.25, 6.17, 11.05], [4.74, 3.59, 11.55], [4.74, 0.53, 11.55], [1.79, 3.62, 12.15], [1.79, 0.5, 12.15], [0.27, 6.17, 12.62], [3.29, 2.06, 13.18], [0.0, 0.0, 13.27], [0.0, 4.11, 13.27], [2.65, 6.17, 13.36], [5.67, 2.06, 13.93], [4.15, 4.61, 14.39], [4.15, 7.73, 14.39], [1.18, 4.61, 15.01], [1.18, 7.73, 15.01], [2.7, 2.06, 15.48], [5.62, 6.17, 16.04], [2.97, 0.0, 16.13], [2.97, 4.11, 16.13], [0.32, 2.06, 16.22], [3.24, 6.17, 16.79], [4.76, 3.62, 17.25], [4.76, 0.5, 17.25], [1.79, 3.62, 17.87], [1.79, 0.5, 17.87], [0.27, 6.17, 18.34], [3.29, 2.06, 18.91], [0.0, 0.0, 18.99], [0.0, 4.11, 18.99], [2.65, 6.17, 19.08], [5.67, 2.06, 19.65], [4.15, 4.61, 20.12], [4.15, 7.73, 20.12], [1.2, 4.66, 20.69], [1.2, 7.69, 20.69], [2.74, 2.05, 21.2], [5.61, 6.18, 21.79], [2.97, 8.17, 21.85], [2.95, 4.18, 21.86], [0.37, 2.03, 22.0], [3.3, 6.17, 22.66], [4.76, 3.69, 22.91], [4.83, 0.36, 22.86], [1.77, 3.58, 23.49], [1.81, 0.46, 23.52], [0.35, 6.14, 24.18], [3.36, 2.05, 24.47], [5.92, 8.15, 24.66], [0.0, 4.16, 24.6], [2.84, 6.39, 25.22], [5.79, 2.06, 24.89], [4.15, 4.2, 26.14], [4.12, 0.01, 25.82], [4.17, 4.14, 50.9], [4.15, 5.96, 50.71], [4.15, 8.08, 50.56], [4.15, 3.03, 49.36], [1.18, 5.29, 48.97], [2.63, 0.06, 49.28], [5.67, 0.06, 49.28], [5.5, 6.23, 49.28], [5.76, 2.0, 49.16], [2.8, 6.23, 49.28], [2.54, 2.0, 49.17], [4.15, 8.2, 47.84], [1.18, 0.07, 47.85], [1.18, 2.08, 47.73], [4.15, 6.21, 47.71], [4.15, 4.18, 47.56], [1.18, 4.09, 47.53], [1.18, 7.29, 46.17], [4.15, 1.04, 46.18], [5.62, 4.14, 46.16], [2.67, 4.14, 46.16], [2.53, 2.12, 46.15], [2.81, 6.17, 46.18], [5.77, 2.12, 46.16], [5.48, 6.17, 46.18], [1.18, 4.11, 44.77], [4.15, 4.18, 44.77], [4.15, 6.2, 44.63], [1.18, 2.09, 44.63], [1.18, 0.07, 44.49], [4.15, 8.22, 44.49], [4.15, 3.14, 43.09], [1.18, 5.14, 43.09], [2.66, 0.03, 43.09], [5.64, 0.03, 43.09], [5.5, 6.24, 43.09], [5.77, 2.05, 43.09], [2.81, 6.24, 43.09], [2.52, 2.05, 43.09], [4.15, 8.22, 41.69], [1.18, 0.07, 41.69], [1.18, 2.09, 41.55], [4.15, 6.2, 41.55], [4.15, 4.18, 41.41], [1.18, 4.11, 41.41], [1.18, 7.26, 40.01], [4.15, 1.03, 40.01], [5.63, 4.15, 40.01], [2.67, 4.14, 40.01], [2.53, 2.12, 40.01], [2.8, 6.16, 40.01], [5.78, 2.13, 40.01], [5.49, 6.17, 40.01], [1.18, 4.11, 38.61], [4.15, 4.18, 38.61], [4.15, 6.2, 38.47], [1.18, 2.09, 38.47], [1.18, 0.07, 38.33], [4.15, 8.22, 38.33], [4.15, 3.14, 36.93], [1.18, 5.14, 36.93], [2.66, 0.03, 36.93], [5.64, 0.03, 36.93], [5.5, 6.24, 36.93], [5.77, 2.05, 36.93], [2.81, 6.24, 36.93], [2.52, 2.05, 36.93], [4.15, 8.22, 35.53], [1.18, 0.07, 35.53], [1.18, 2.09, 35.39], [4.15, 6.2, 35.39], [4.15, 4.18, 35.25], [1.18, 4.11, 35.25], [1.18, 7.26, 33.85], [4.15, 1.03, 33.85], [5.63, 4.15, 33.85], [2.67, 4.14, 33.85], [2.53, 2.12, 33.85], [2.8, 6.16, 33.85], [5.78, 2.13, 33.85], [5.49, 6.17, 33.85], [1.18, 4.11, 32.45], [4.15, 4.18, 32.45], [4.15, 6.2, 32.31], [1.18, 2.09, 32.31], [1.18, 0.07, 32.17], [4.15, 8.22, 32.17], [4.15, 3.14, 30.74], [1.17, 5.15, 30.76], [2.67, 0.04, 30.78], [5.63, 0.03, 30.78], [5.48, 6.24, 30.76], [5.78, 2.06, 30.79], [2.79, 6.24, 30.79], [2.53, 2.06, 30.79], [4.15, 8.21, 29.38], [1.17, 0.09, 29.44], [1.18, 2.09, 29.25], [4.13, 6.21, 29.2], [4.14, 4.2, 29.08], [1.18, 4.12, 29.06], [1.09, 7.16, 27.9], [4.19, 0.85, 27.58], [5.6, 4.16, 27.69], [2.7, 4.14, 27.69], [2.63, 2.09, 27.81], [2.75, 6.14, 27.71], [5.64, 2.14, 27.89], [5.45, 6.14, 27.71], [1.19, 4.05, 26.36], [1.31, 1.95, 26.3], [1.37, 8.12, 26.24]], "relaxed_positions_A": [[2.0, 3.94, 6.7], [2.0, 0.19, 6.71], [0.22, 6.17, 7.16], [3.08, 2.07, 7.48], [0.11, 8.22, 7.61], [0.11, 4.13, 7.61], [2.64, 6.18, 7.46], [5.57, 2.06, 7.88], [4.17, 4.57, 8.62], [4.18, 7.76, 8.63], [1.1, 4.47, 9.47], [1.11, 7.86, 9.46], [2.68, 2.06, 9.75], [5.61, 6.17, 10.28], [2.99, 8.22, 10.4], [2.99, 4.12, 10.4], [0.33, 2.06, 10.52], [3.25, 6.17, 11.05], [4.74, 3.59, 11.55], [4.74, 0.53, 11.55], [1.79, 3.62, 12.15], [1.79, 0.5, 12.15], [0.27, 6.17, 12.62], [3.29, 2.06, 13.18], [0.0, 0.0, 13.27], [0.0, 4.11, 13.27], [2.65, 6.17, 13.36], [5.67, 2.06, 13.93], [4.15, 4.61, 14.39], [4.15, 7.73, 14.39], [1.18, 4.61, 15.01], [1.18, 7.73, 15.01], [2.7, 2.06, 15.48], [5.62, 6.17, 16.04], [2.97, 0.0, 16.13], [2.97, 4.11, 16.13], [0.32, 2.06, 16.22], [3.24, 6.17, 16.79], [4.76, 3.62, 17.25], [4.76, 0.5, 17.25], [1.79, 3.62, 17.87], [1.79, 0.5, 17.87], [0.27, 6.17, 18.34], [3.29, 2.06, 18.91], [0.0, 0.0, 18.99], [0.0, 4.11, 18.99], [2.65, 6.17, 19.08], [5.67, 2.06, 19.65], [4.15, 4.61, 20.12], [4.15, 7.73, 20.12], [1.19, 4.65, 20.71], [1.19, 7.72, 20.73], [2.74, 2.05, 21.24], [5.61, 6.18, 21.75], [2.97, 8.17, 21.87], [2.95, 4.19, 21.86], [0.39, 2.03, 21.97], [3.32, 6.17, 22.68], [4.76, 3.65, 22.91], [4.81, 0.4, 22.87], [1.79, 3.58, 23.52], [1.84, 0.47, 23.59], [0.39, 6.15, 24.13], [3.41, 2.08, 24.44], [5.89, 8.12, 24.65], [-0.01, 4.18, 24.58], [2.8, 6.38, 25.19], [5.77, 2.04, 24.87], [4.18, 4.16, 26.07], [4.08, 0.02, 25.81], [4.18, 4.12, 50.91], [4.16, 5.95, 50.72], [4.16, 8.07, 50.58], [4.17, 3.02, 49.37], [1.19, 5.27, 48.98], [2.64, 0.05, 49.3], [5.68, 0.05, 49.3], [5.52, 6.22, 49.3], [5.77, 1.99, 49.18], [2.81, 6.22, 49.29], [2.55, 1.99, 49.18], [4.16, 8.19, 47.85], [1.19, 0.06, 47.86], [1.19, 2.07, 47.74], [4.16, 6.2, 47.73], [4.16, 4.17, 47.57], [1.19, 4.08, 47.55], [1.19, 7.28, 46.18], [4.16, 1.03, 46.2], [5.64, 4.13, 46.18], [2.69, 4.13, 46.18], [2.54, 2.11, 46.17], [2.83, 6.16, 46.2], [5.79, 2.11, 46.17], [5.5, 6.16, 46.2], [1.19, 4.1, 44.79], [4.16, 4.17, 44.78], [4.16, 6.19, 44.64], [1.19, 2.08, 44.65], [1.19, 0.06, 44.51], [4.16, 8.21, 44.5], [4.16, 3.13, 43.1], [1.19, 5.13, 43.1], [2.68, 0.02, 43.1], [5.65, 0.02, 43.1], [5.51, 6.23, 43.11], [5.79, 2.04, 43.1], [2.82, 6.23, 43.1], [2.53, 2.04, 43.1], [4.16, 8.21, 41.71], [1.19, 0.06, 41.7], [1.19, 2.08, 41.56], [4.16, 6.19, 41.57], [4.16, 4.17, 41.42], [1.19, 4.1, 41.42], [1.19, 7.25, 40.02], [4.16, 1.02, 40.02], [5.65, 4.14, 40.02], [2.68, 4.13, 40.02], [2.54, 2.11, 40.02], [2.82, 6.15, 40.02], [5.79, 2.12, 40.02], [5.5, 6.15, 40.02], [1.19, 4.1, 38.63], [4.16, 4.17, 38.62], [4.16, 6.19, 38.48], [1.19, 2.08, 38.48], [1.19, 0.06, 38.34], [4.16, 8.21, 38.34], [4.16, 3.13, 36.94], [1.19, 5.13, 36.94], [2.68, 0.02, 36.94], [5.65, 0.02, 36.94], [5.51, 6.23, 36.94], [5.79, 2.04, 36.94], [2.82, 6.23, 36.94], [2.53, 2.04, 36.94], [4.16, 8.21, 35.54], [1.19, 0.06, 35.54], [1.19, 2.08, 35.4], [4.16, 6.19, 35.4], [4.16, 4.17, 35.26], [1.19, 4.1, 35.26], [1.19, 7.25, 33.86], [4.16, 1.02, 33.86], [5.65, 4.14, 33.86], [2.68, 4.13, 33.86], [2.54, 2.11, 33.86], [2.82, 6.15, 33.86], [5.79, 2.12, 33.86], [5.5, 6.15, 33.86], [1.19, 4.1, 32.46], [4.16, 4.17, 32.46], [4.16, 6.19, 32.32], [1.19, 2.08, 32.32], [1.19, 0.06, 32.18], [4.16, 8.21, 32.18], [4.17, 3.15, 30.77], [1.19, 5.13, 30.77], [2.68, 0.02, 30.8], [5.64, 0.02, 30.79], [5.49, 6.22, 30.76], [5.79, 2.06, 30.78], [2.81, 6.22, 30.79], [2.54, 2.06, 30.79], [4.17, 8.2, 29.38], [1.19, 0.07, 29.45], [1.21, 2.07, 29.26], [4.14, 6.18, 29.2], [4.15, 4.17, 29.06], [1.21, 4.09, 29.06], [1.12, 7.08, 27.96], [4.19, 0.77, 27.6], [5.62, 4.11, 27.68], [2.72, 4.1, 27.67], [2.64, 2.03, 27.77], [2.78, 6.11, 27.68], [5.83, 2.06, 27.75], [5.48, 6.08, 27.73], [1.2, 3.99, 26.32], [1.22, 1.88, 26.3], [1.27, 8.09, 26.29]], "largest_force_eV_per_A": 0.079}, "notes_on_the_results": {"warnings": ["The slab of ZnRh₂O₄ carries a field, by which its levels are put 0.13 eV higher at the interface than in its middle. The values are less sure for that.", "Alone, the slab of ZnRh₂O₄ has states deep in its gap, as a face that isn't fully reconstructed does. Its bare levels, the dipole and the work may therefore be far from a real surface's, and so may the line-up where the crystals hardly bond."]}, "run_times": ["structure search with the learned potential PET-MAD and D3 (182 atoms): 701 s on 16 vCPUs (AMD EPYC).", "r²SCAN+rVV10 potentials and edges of a bulk crystal in our DFT code, 2 runs (14 to 20 atoms): 10 to 13 s each on 16 vCPUs (AMD EPYC).", "HSE06 band edges of a bulk crystal in our DFT code (20 atoms): 16 s on 60 vCPUs (AMD EPYC).", "HSE06 band edges of a bulk crystal in our DFT code (14 atoms): 31 s on 16 vCPUs (Intel Xeon).", "r²SCAN+rVV10 relaxation of a slab in our DFT code, 8 runs (70 to 182 atoms): 55 to 3,902 s each on 16 vCPUs (AMD EPYC, Intel Xeon).", "r²SCAN+rVV10 single point of a slab in our DFT code, 7 runs (70 to 182 atoms): 64 to 632 s each on 16 vCPUs (AMD EPYC, Intel Xeon)."]}